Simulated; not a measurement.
{"material": "amorphous Si₇₈Mg₂₂ oxide", "family": "silicate, aluminate and oxynitride glasses", "design": {"Al": 0, "Mg": 22, "Sr": 0, "La": 0, "Y": 0, "Sc": 0, "Ta": 0, "Ti": 0, "nitrogen": 0}, "nominal_atomic_percent": {"Si": 28.06, "Mg": 7.91, "O": 64.03}, "method": "One small cell of this glass, which a learned potential quenched from the melt. r²SCAN in the DFT code relaxed the atoms without spin, in a cell whose volume the potential had set, and HSE06 was run on the result. A gap lies between a cell's highest filled and lowest empty levels at Γ, so tail and defect states count. The formation energy is from the elements' crystals and O₂ and N₂ molecules, with no correction. The quench is many orders of magnitude faster than any real melt's, and the glass has no hydrogen or pores, so a deposited film may be denser or lighter. This composition may crystallise or unmix when it is really melted.", "check_against_measurements": "None of these values has been checked against measurements.", "atoms_in_the_cell": {"Mg": 6, "O": 50, "Si": 22}, "shows_crystalline_order": false, "formation_energy_ev_per_atom": -2.894, "r2scan_gap_ev": 4.314, "hse06_gap_ev": 5.414, "relaxation": {"converged": true, "steps": 5, "energy_change_ev": -0.092, "largest_force_left_ev_per_angstrom": 0.063}, "structure_from_the_learned_potential": {"cubic_cell_side_angstrom": 10.408, "positions_angstrom": {"Mg": [[3.435, 0.479, 4.496], [0.356, 1.76, 9.534], [4.181, 3.982, 5.693], [8.447, 9.688, 5.246], [8.871, 1.613, 7.168], [3.72, 9.155, 6.714]], "O": [[3.942, 2.438, 4.418], [4.374, 4.402, 2.677], [0.495, 1.591, 7.612], [5.953, 6.349, 8.272], [5.469, 9.528, 2.487], [3.884, 4.704, 7.97], [9.961, 4.035, 0.11], [8.716, 9.979, 7.266], [0.05, 1.417, 2.723], [2.59, 2.321, 2.165], [4.688, 0.203, 0.214], [6.01, 4.596, 5.886], [2.018, 10.243, 3.096], [8.873, 1.572, 9.38], [6.316, 1.599, 9.073], [0.572, 6.021, 5.83], [7.158, 0.658, 0.969], [1.749, 3.574, 9.339], [4.402, 9.282, 4.854], [0.864, 2.239, 5.053], [2.167, 8.454, 0.104], [8.355, 3.461, 6.698], [1.36, 5.984, 0.071], [10.195, 9.389, 9.58], [0.141, 5.307, 8.256], [8.279, 5.39, 4.692], [2.837, 5.557, 4.35], [2.409, 0.333, 6.133], [2.63, 2.912, 6.842], [0.282, 8.819, 1.81], [3.87, 6.544, 9.803], [8.331, 6.031, 7.154], [7.463, 3.216, 0.47], [4.599, 10.252, 7.978], [3.641, 7.283, 7.223], [5.032, 7.036, 3.526], [8.015, 7.997, 8.899], [9.283, 3.335, 3.605], [3.103, 6.59, 1.865], [5.163, 1.81, 2.217], [6.973, 8.694, 4.546], [3.824, 2.166, 9.101], [7.956, 5.584, 9.816], [8.45, 5.187, 1.97], [1.634, 7.737, 3.931], [8.831, 1.202, 5.07], [10.079, 9.329, 4.358], [0.24, 5.565, 3.358], [1.253, 0.553, 0.601], [10.2, 7.828, 7.518]], "Si": [[7.587, 4.642, 5.996], [0.813, 9.016, 3.366], [3.065, 3.35, 8.363], [9.25, 8.908, 8.312], [1.561, 1.656, 6.427], [7.496, 6.507, 8.596], [5.533, 8.609, 3.9], [1.303, 6.225, 4.388], [8.417, 4.496, 0.511], [5.636, 0.401, 1.517], [0.844, 9.328, 0.388], [9.895, 1.975, 4.181], [9.149, 4.908, 3.411], [4.854, 0.868, 9.123], [3.915, 5.944, 3.098], [4.043, 2.799, 2.844], [4.321, 6.314, 8.256], [1.51, 1.117, 2.157], [10.058, 6.296, 7.105], [0.695, 4.798, 9.661], [2.659, 6.921, 0.365], [7.504, 1.736, 10.171]]}}, "structure_relaxed_by_dft": {"cubic_cell_side_angstrom": 10.408, "positions_angstrom": {"Mg": [[3.46, 0.467, 4.517], [0.342, 1.777, 9.531], [4.203, 3.936, 5.735], [8.44, 9.688, 5.215], [8.882, 1.62, 7.159], [3.716, 9.141, 6.745]], "O": [[3.928, 2.448, 4.421], [4.351, 4.413, 2.667], [0.508, 1.594, 7.619], [5.962, 6.351, 8.281], [5.46, 9.556, 2.533], [3.904, 4.691, 7.983], [9.969, 4.027, 0.078], [8.736, 9.992, 7.262], [0.04, 1.397, 2.726], [2.58, 2.319, 2.165], [4.677, 0.206, 0.241], [6.005, 4.591, 5.893], [2.035, 10.252, 3.1], [8.868, 1.557, 9.395], [6.311, 1.585, 9.095], [0.556, 6.039, 5.808], [7.151, 0.674, 0.996], [1.753, 3.57, 9.335], [4.393, 9.257, 4.882], [0.877, 2.218, 5.052], [2.161, 8.458, 0.061], [8.367, 3.461, 6.673], [1.354, 5.995, 0.036], [10.189, 9.397, 9.578], [0.158, 5.286, 8.222], [8.251, 5.391, 4.67], [2.796, 5.55, 4.317], [2.416, 0.327, 6.136], [2.658, 2.902, 6.85], [0.295, 8.829, 1.817], [3.88, 6.538, 9.807], [8.331, 6.035, 7.136], [7.477, 3.218, 0.472], [4.581, 10.245, 8.005], [3.65, 7.261, 7.229], [5.003, 7.025, 3.53], [8.017, 8.006, 8.882], [9.305, 3.348, 3.611], [3.071, 6.605, 1.852], [5.148, 1.82, 2.235], [6.973, 8.651, 4.548], [3.824, 2.166, 9.126], [7.977, 5.577, 9.796], [8.46, 5.188, 1.959], [1.655, 7.753, 3.926], [8.825, 1.212, 5.074], [10.102, 9.346, 4.376], [0.212, 5.615, 3.34], [1.254, 0.559, 0.595], [10.217, 7.829, 7.523]], "Si": [[7.582, 4.627, 5.975], [0.819, 9.032, 3.374], [3.081, 3.34, 8.372], [9.254, 8.914, 8.297], [1.57, 1.653, 6.423], [7.507, 6.513, 8.579], [5.529, 8.599, 3.926], [1.286, 6.249, 4.369], [8.427, 4.5, 0.502], [5.631, 0.403, 1.541], [0.836, 9.328, 0.384], [9.9, 1.973, 4.192], [9.144, 4.912, 3.41], [4.847, 0.853, 9.149], [3.887, 5.955, 3.086], [4.031, 2.81, 2.852], [4.332, 6.304, 8.258], [1.507, 1.111, 2.166], [10.052, 6.301, 7.095], [0.705, 4.797, 9.634], [2.652, 6.93, 0.34], [7.5, 1.728, 10.189]]}}, "run_times": ["a learned potential's quench at 7 K/ps in LAMMPS, 4 melts to a run, 4 runs (398 to 400 atoms): 3,291 to 4,667 s each on 4 vCPUs (AMD EPYC, Intel Xeon).", "a learned potential's quench of 6 small cells in LAMMPS (78 atoms): 223 s on 4 vCPUs (AMD EPYC).", "r²SCAN relaxation, 6 runs (78 to 81 atoms): 28 to 48 s each on 16 vCPUs (Intel Xeon).", "r²SCAN single point, 6 runs (78 to 81 atoms): 6 to 16 s each on 16 vCPUs (AMD EPYC, Intel Xeon).", "HSE06 single point, 6 runs (78 to 81 atoms): 14 to 29 s each on 16 vCPUs (AMD EPYC, Intel Xeon)."]}